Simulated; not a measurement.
{"property": "local vibrational modes of a defect", "host": "zinc-blende InP", "formula": "InP", "defect": "B on a site of In", "symbol": "B_In", "charge": "0", "space_group_of_the_host": "F-43m", "series": ["Local modes of an atom on a site of In in zinc-blende InP", "Local modes of B_In in zinc-blende InP, by charge", "Local modes of B_In(0) across hosts"], "method": "Every value is calculated by DFT, and not measured, in the plane-wave PAW program VASP 6.6.1, and is in the meta-GGA r²SCAN unless it's under another method's name. The cell has 64 sites, on the lattice of r²SCAN in our DFT code, with a shifted 2×2×2 k-mesh, a cutoff of 500 eV and the PAW files B_GW, In_d and P_GW. Each run began with a rough one in PBEsol. The form and spin that it starts from were the lowest at this charge in HSE06, in a search of many sites, shapes and spins in our DFT code, on an earlier build, in which this charge is stable for some Fermi levels. That leaves out states whose carrier spreads into the host's bands. Such a search misses a lower form in about 4% of cases. r²SCAN relaxed that start, and moved the light atom (B#1) by ±0.02 Å along three axes. The other force constants began as the perfect supercell's in r²SCAN, with guessed springs for new bonds. Those that a local mode needs were then calculated, by further moves along it, until at least 95% of it lay along calculated moves. That analysis is by our own code. To compare methods, r²SCAN, the screened hybrid HSE06 and the GGAs PBEsol and RPBE were each set to relax the defect in a cell of 64 sites with one k-point, and to move it there along the highest of those modes, up to three (only the highest of a degenerate set), allowing for a small change in their shape. All keep that one lattice. Each method's own would change its values. There is no dispersion term, spin–orbit coupling, temperature or zero-point expansion of the lattice.", "lab_check": "For modes of heavier atoms, r²SCAN passed a check against 45 measured lines in semiconductors, with none in an oxide. It found no mode for one. Its harmonic values of the rest were 2.0% off on average and 9% at worst, and its changes between defects in one host were 8% off, with the right sign in 269 of the 270 that were over 3%. HSE06 was about 2% off, and PBEsol and RPBE 3 to 4% too low. Over both H and heavier atoms, 45 isotope shifts were 4.6% off. Most of the measured lines were read in abstracts, reviews and tables, and no mode in a gap of the host's bands was among them.", "known_error": "No larger cell was tried in this host. In silicon, a cell of this size with this k-mesh mostly gave wavenumbers up to 3% lower than one of 216 sites, and another structure for H beside Pt or Ag. Harder PAW files at 950 eV changed 115 defects' modes by 0.5% on average and 7% at most. Moving every atom changed three defects' by at most 0.2%. A mode near a band's edge can count as local in one cell and not in another, and one can be missed if it's weakly localised, above all in a gap, or if it lies mostly on a displaced neighbour. Under 1,000 cm⁻¹ HSE06's values, which come from its forces, are now and then rough. ", "definitions": "A local mode here lies outside the perfect crystal's phonon bands (over 1% above their top, or in a gap and 2.5% clear of them), and has at least 30% of its kinetic energy on the light atoms and their neighbours. The defect's other atoms may have modes of their own, which are given apart, and only where they were calculated and lie over 2% above the bands. The point group is that of the atoms within about 3 Å of the defect, to 0.05 Å. Modes that it makes degenerate are given as one, at their mean, since the cell's shape and its k-points can split them, and can lower the point group too. Wavenumbers are harmonic unless they're called anharmonic, and are for each element's commonest isotope. Whether a mode shows in infrared absorption or Raman scattering isn't calculated. A light atom's force constants and own wavenumbers are with every other atom held, along its three principal axes, and aren't lines of a spectrum. Its quartiles are those of the wavenumbers among which its kinetic energy along that axis is shared once all atoms move. Inside the host's bands these are rough, since they rest mostly on the perfect crystal's force constants, and are no sharp lines. A small v is a vacancy.", "notes": ["In the run with a net spin of 2 μB the energy stopped changing before the density was self-consistent, so that energy is rough."], "structure_in_r²SCAN": {"shape": "One B lies on a 4-fold site of In, with 4 P at 2.10 Å.", "point_group": "Td", "atoms_Å": {"B#1": "0.000 0.000 0.000", "P#2": "-1.215 -1.214 1.215", "P#3": "-1.215 1.215 -1.215", "P#4": "1.214 -1.216 -1.214", "P#5": "1.214 1.214 1.216"}, "largest_force_left_eV/Å": 0.004}, "electrons_in_r²SCAN": {"net_spin_μB": 0, "least_gap_within_one_spin_at_the_k_point_eV": 1.8, "energies_of_other_net_spins_above_it_unrelaxed_with_64_sites_and_one_k_point_eV": {"2 μB": 1.73}}, "top_of_the_host's_phonon_bands_in_r²SCAN": "341 cm⁻¹, from the force constants of a perfect cell of 216 sites. Those lack the long-range field of the longest longitudinal optical waves, which may lie higher, or in a gap. Without that field a gap among the optical bands can also close, and a mode in it then isn't listed.", "local_modes": [{"r²SCAN_wavenumber_cm⁻¹": 487, "degeneracy": 3, "split_in_this_cell_into_cm⁻¹": [487, 487, 486], "lies": "43% above the host's phonon bands", "shares_of_its_kinetic_energy": {"B#1": 0.85, "P#3": 0.04, "P#2": 0.04, "P#4": 0.04, "P#5": 0.04}, "isotopes_in_r²SCAN": [{"change": "¹⁰B in place of ¹¹B at B#1", "wavenumber_cm⁻¹": 507, "shift_cm⁻¹": 20.2}], "by_method_with_64_sites_and_one_k_point_cm⁻¹": {"r²SCAN": 491, "HSE06": 511, "PBEsol": 496, "RPBE": 508}, "methods'_range_as_%_of_their_mean": 4.1}, {"r²SCAN_wavenumber_cm⁻¹": 229, "degeneracy": 3, "split_in_this_cell_into_cm⁻¹": [231, 228, 227], "lies": "in the gap between the host's phonon bands, from 179 to 295 cm⁻¹", "shares_of_its_kinetic_energy": {"P#5": 0.18, "P#2": 0.17, "P#4": 0.17, "P#3": 0.17, "B#1": 0.11}, "isotopes_in_r²SCAN": [{"change": "¹⁰B in place of ¹¹B at B#1", "wavenumber_cm⁻¹": 230, "shift_cm⁻¹": 1.1}], "by_method_with_64_sites_and_one_k_point_cm⁻¹": {"r²SCAN": 231, "HSE06": 232, "PBEsol": 220, "RPBE": 224}, "methods'_range_as_%_of_their_mean": 5.0}], "light_atoms_in_r²SCAN": [{"atom": "B#1", "neighbours_Å": {"P#5": 2.104, "P#4": 2.104, "P#2": 2.104, "P#3": 2.104}, "principal_axes": [{"axis": "-0.80 -0.49 -0.35", "force_constant_eV/Å²": 8.45, "own_wavenumber_cm⁻¹": 457, "quartiles_cm⁻¹": [490, 490, 490]}, {"axis": "-0.57 0.47 0.67", "force_constant_eV/Å²": 8.44, "own_wavenumber_cm⁻¹": 457, "quartiles_cm⁻¹": [490, 490, 490]}, {"axis": "0.17 -0.74 0.65", "force_constant_eV/Å²": 8.42, "own_wavenumber_cm⁻¹": 456, "quartiles_cm⁻¹": [490, 490, 490]}]}], "bonds_by_method_with_64_sites_and_one_k_point_Å": {"mean from B#1 to P#5, P#4, P#2 and P#3": {"r²SCAN": 2.103, "HSE06": 2.102, "PBEsol": 2.092, "RPBE": 2.087}}, "host_crystal": {"primitive_cell_Å": ["2.9534 -2.9534 0.0000", "-2.9534 0.0000 -2.9533", "2.9534 2.9534 0.0000"], "supercell_matrices": {"64 sites": [[-2, -4, -2], [-2, 0, 2], [-2, 0, -2]]}}, "run_times": ["r²SCAN relaxation, force constants and local modes, in VASP, in the small cell, on a 2×2×2 k-mesh (64 atoms): 4,016 s on 32 vCPUs (AMD EPYC).", "r²SCAN relaxation and displacements, in VASP, in the small cell (64 atoms): 1,313 s on 16 vCPUs (AMD EPYC).", "HSE06 relaxation and displacements, in VASP, in the small cell (64 atoms): 1,674 s on 32 vCPUs (AMD EPYC).", "PBEsol relaxation and displacements, in VASP, in the small cell (64 atoms): 484 s on 16 vCPUs (AMD EPYC).", "RPBE relaxation and displacements, in VASP, in the small cell (64 atoms): 557 s on 16 vCPUs (AMD EPYC).", "r²SCAN single point at another spin, in VASP, in the small cell (64 atoms): 183 s on 16 vCPUs (Intel Xeon)."]}